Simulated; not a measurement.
{"series": "The (101) films of Ta2Si (CuAl2 type) with both faces ending in Ta that, as cut, lies 0.34 Å above the next layer, of Si", "what_changes": "the thickness", "about": "These values are gathered from the members' own records, and the series may have further members that aren't given here. A pair of members is compared in the methods that have both. The methods disagree on it if two put it in opposite orders, each by more than any stated margin, and it's otherwise too close to tell if one is within that margin. Signs are counted likewise. A percentage is null where the mean size is within the margin. Agreement between methods doesn't show that they're right.", "quantities": [{"quantity": "the ballistic conductance per area along [1-1-1], in 1/(fΩ m²)", "methods_and_checks": ["Plane-wave DFT in VASP, for perfect, free-standing cuts through the crystal, relaxed in r²SCAN in their shortest repeat, and scaled to each other method's lattice. PBEsol+SOC has spin–orbit coupling. Sizes are nominal. The ballistic conductance counts the open channels at 300 K, and isn't a resistivity. It hasn't been checked against measurements."], "members": [{"member": "0.39 nm, of Ta4Si2", "r²SCAN": 0.463, "PBEsol": 0.534, "RPBE": 0.484, "PBEsol+SOC": 0.454}, {"member": "0.78 nm, of Ta8Si4", "r²SCAN": 0.391, "PBEsol": 0.457, "RPBE": 0.417, "PBEsol+SOC": 0.325}, {"member": "1.17 nm, of Ta12Si6", "r²SCAN": 0.306, "PBEsol": 0.323, "RPBE": 0.305, "PBEsol+SOC": 0.231}, {"member": "1.76 nm, of Ta18Si9", "r²SCAN": 0.261, "PBEsol": 0.254, "RPBE": 0.253, "PBEsol+SOC": 0.197}], "agreement": {"margin": 0.01, "all methods": {"on_each_member's_sign": {"agree": 4, "disagree": 0}, "on_each_pair's_order": {"agree": 6, "disagree": 0}}, "PBEsol against r²SCAN": {"on_each_member's_sign": {"agree": 4, "disagree": 0}, "on_each_pair's_order": {"agree": 6, "disagree": 0}, "mean_difference": 0.0368, "mean_absolute_difference_as_percent_of_the_mean_size": 11.3, "mean_absolute_difference_in_changes_between_members_as_percent_of_their_mean_size": 41.0}, "RPBE against r²SCAN": {"on_each_member's_sign": {"agree": 4, "disagree": 0}, "on_each_pair's_order": {"agree": 6, "disagree": 0}, "mean_difference": 0.0095, "mean_absolute_difference_as_percent_of_the_mean_size": 3.9, "mean_absolute_difference_in_changes_between_members_as_percent_of_their_mean_size": 17.9}, "PBEsol+SOC against r²SCAN": {"on_each_member's_sign": {"agree": 4, "disagree": 0}, "on_each_pair's_order": {"agree": 6, "disagree": 0}, "mean_difference": -0.0535, "mean_absolute_difference_as_percent_of_the_mean_size": 15.1, "mean_absolute_difference_in_changes_between_members_as_percent_of_their_mean_size": 28.9}}}, {"quantity": "the ballistic conductance per area along [010], in 1/(fΩ m²)", "methods_and_checks": ["Plane-wave DFT in VASP, for perfect, free-standing cuts through the crystal, relaxed in r²SCAN in their shortest repeat, and scaled to each other method's lattice. PBEsol+SOC has spin–orbit coupling. Sizes are nominal. The ballistic conductance counts the open channels at 300 K, and isn't a resistivity. It hasn't been checked against measurements."], "members": [{"member": "0.39 nm, of Ta4Si2", "r²SCAN": 0.658, "PBEsol": 0.726, "RPBE": 0.671, "PBEsol+SOC": 0.626}, {"member": "0.78 nm, of Ta8Si4", "r²SCAN": 0.369, "PBEsol": 0.398, "RPBE": 0.379, "PBEsol+SOC": 0.287}, {"member": "1.17 nm, of Ta12Si6", "r²SCAN": 0.307, "PBEsol": 0.319, "RPBE": 0.299, "PBEsol+SOC": 0.228}, {"member": "1.76 nm, of Ta18Si9", "r²SCAN": 0.207, "PBEsol": 0.207, "RPBE": 0.196, "PBEsol+SOC": 0.156}], "agreement": {"margin": 0.01, "all methods": {"on_each_member's_sign": {"agree": 4, "disagree": 0}, "on_each_pair's_order": {"agree": 6, "disagree": 0}}, "PBEsol against r²SCAN": {"on_each_member's_sign": {"agree": 4, "disagree": 0}, "on_each_pair's_order": {"agree": 6, "disagree": 0}, "mean_difference": 0.0272, "mean_absolute_difference_as_percent_of_the_mean_size": 7.1, "mean_absolute_difference_in_changes_between_members_as_percent_of_their_mean_size": 15.6}, "RPBE against r²SCAN": {"on_each_member's_sign": {"agree": 4, "disagree": 0}, "on_each_pair's_order": {"agree": 6, "disagree": 0}, "mean_difference": 0.001, "mean_absolute_difference_as_percent_of_the_mean_size": 2.7, "mean_absolute_difference_in_changes_between_members_as_percent_of_their_mean_size": 6.4}, "PBEsol+SOC against r²SCAN": {"on_each_member's_sign": {"agree": 4, "disagree": 0}, "on_each_pair's_order": {"agree": 6, "disagree": 0}, "mean_difference": -0.061, "mean_absolute_difference_as_percent_of_the_mean_size": 15.8, "mean_absolute_difference_in_changes_between_members_as_percent_of_their_mean_size": 12.6}}}, {"quantity": "the excess energy over the bulk and any surplus element, for the nominal surface, as a mean of both faces, in J/m²", "methods_and_checks": ["Plane-wave DFT in VASP, for perfect, free-standing cuts through the crystal, relaxed in r²SCAN in their shortest repeat, and scaled to each other method's lattice. PBEsol+SOC has spin–orbit coupling. Sizes are nominal. The ballistic conductance counts the open channels at 300 K, and isn't a resistivity. It hasn't been checked against measurements."], "members": [{"member": "0.39 nm, of Ta4Si2", "r²SCAN": 2.59, "PBEsol": 2.7, "RPBE": 2.27}, {"member": "0.78 nm, of Ta8Si4", "r²SCAN": 2.73, "PBEsol": 2.85, "RPBE": 2.4}, {"member": "1.17 nm, of Ta12Si6", "r²SCAN": 2.74, "PBEsol": 2.85, "RPBE": 2.41}, {"member": "1.76 nm, of Ta18Si9", "r²SCAN": 2.75, "PBEsol": 2.85, "RPBE": 2.41}], "agreement": {"margin": 0.03, "all methods": {"on_each_member's_sign": {"agree": 4, "disagree": 0}, "on_each_pair's_order": {"agree": 3, "disagree": 0, "too_close_to_tell": 3}}, "PBEsol against r²SCAN": {"on_each_member's_sign": {"agree": 4, "disagree": 0}, "on_each_pair's_order": {"agree": 3, "disagree": 0, "too_close_to_tell": 3}, "mean_difference": 0.11, "mean_absolute_difference_as_percent_of_the_mean_size": 4.1, "mean_absolute_difference_in_changes_between_members_as_percent_of_their_mean_size": 12.2}, "RPBE against r²SCAN": {"on_each_member's_sign": {"agree": 4, "disagree": 0}, "on_each_pair's_order": {"agree": 3, "disagree": 0, "too_close_to_tell": 3}, "mean_difference": -0.33, "mean_absolute_difference_as_percent_of_the_mean_size": 12.2, "mean_absolute_difference_in_changes_between_members_as_percent_of_their_mean_size": 12.2}}}]}